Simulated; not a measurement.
{"formula": "FeB12H12", "space_group": "P-1", "property": "Bader charges", "method": {"name": "r²SCAN+rVV10, with Bader's analysis of the density", "program": "our DFT code", "known_error": "In our tests on over 100 crystals, our DFT code's and VASP's mean charges of an element differed by 0.01 e in the median, and by about 0.3 e at most, in perchlorates, where our DFT code's match a calculation with all the electrons."}, "notes": ["Sites are numbered by element in the order of the structure's list, and are given only where an element's atoms differ by 0.05 e or more.", "A Bader charge is not an oxidation state: in a salt it's usually smaller, and in an alloy it also counts how the atoms share the space.", "Our own script averages the atoms' charges, and gives any maximum of the density on a bond between two like atoms of a non-metal or metalloid to those atoms.", "The remaining notes are on the crystal's structure and ground state.", "Without a U, the gap in r²SCAN+rVV10 of a compound with moments on an open d shell can be several times too narrow.", "r²SCAN+rVV10 can choose the wrong magnetic order, or give one to a crystal that really has none."], "values": {"mean_charges_e": {"Fe": 1.22, "B": 0.5, "H": -0.6}, "charges_of_unlike_sites_e": {"B1": 0.31, "B2": 0.32, "B3": 0.68, "B4": 0.7, "B5": 0.28, "B6": 0.69, "B7": 0.69, "B8": 0.28, "B9": 0.32, "B10": 0.31, "B11": 0.69, "B12": 0.7}, "mean_basin_volumes_Å3": {"Fe": 11.5, "B": 6.6, "H": 10.4}}, "structure": {"cell": {"a": 6.499, "b": 6.666, "c": 11.423, "alpha": 80.45, "beta": 79.11, "gamma": 69.33}, "sites": [["Fe", "2i", 0.1876, 0.2028, 0.2374], ["B", "2i", 0.0372, 0.5694, 0.2021], ["B", "2i", 0.0402, 0.9331, 0.2958], ["B", "2i", 0.0542, 0.1486, 0.8189], ["B", "2i", 0.0564, 0.2866, 0.6695], ["B", "2i", 0.1849, 0.4806, 0.329], ["B", "2i", 0.1875, 0.6993, 0.0877], ["B", "2i", 0.1879, 0.7056, 0.3877], ["B", "2i", 0.1907, 0.9243, 0.1462], ["B", "2i", 0.3352, 0.472, 0.1796], ["B", "2i", 0.3382, 0.8355, 0.2733], ["B", "2i", 0.4297, 0.5533, 0.2943], ["B", "2i", 0.4316, 0.6919, 0.145], ["H", "2i", 0.0606, 0.8921, 0.6663], ["H", "2i", 0.0617, 0.5404, 0.8218], ["H", "2i", 0.1862, 0.3113, 0.3902], ["H", "2i", 0.1884, 0.6939, 0.9843], ["H", "2i", 0.1886, 0.7094, 0.4911], ["H", "2i", 0.1908, 0.093, 0.0845], ["H", "2i", 0.2206, 0.0425, 0.858], ["H", "2i", 0.224, 0.2818, 0.6052], ["H", "2i", 0.4009, 0.3121, 0.9192], ["H", "2i", 0.4046, 0.5533, 0.666], ["H", "2i", 0.4358, 0.297, 0.1417], ["H", "2i", 0.4371, 0.9455, 0.2969]], "relaxed_in": "r²SCAN+rVV10", "starting_structure": "a guess, made by putting other elements into another crystal's structure, and relaxing or resizing it with learned potentials"}, "ground_state": {"method": "r²SCAN+rVV10", "program": "our DFT code", "energy_above_hull_meV_per_atom": 0, "magnetic_order": "antiferromagnetic"}, "notes_on_the_results": {"notes": ["The basins leave out 4% of the cell, where the density is under 0.001 electrons per bohr³.", "The remaining notes are on the crystal's structure and ground state.", "The crystal's relaxation began in space group C2/c with 50 atoms in the primitive cell, and didn't keep that symmetry."]}, "run_times": {"this_property": ["Our DFT code, r²SCAN+rVV10 single point with Bader charges (100 atoms, 48 k-points, spin-polarised): 5.3 min on 16 vCPUs (AMD EPYC)."]}}